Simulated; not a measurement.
{"formula": "RaPtCm2O5", "space_group": "P4/mbm", "property": "magnetic ground state among collinear orders", "method": {"name": "r²SCAN", "program": "dft", "known_error": "On compounds of Ce, Yb and the actinides in our tests, it told rightly whether a magnet has a net moment or is an antiferromagnet in 29 of 41, and gave moments to 30 of 43 that have no magnetic order."}, "notes": ["The moments are spins alone, and a site's is that within a sphere whose radius is about 0.4 of its atom's shortest bond.", "The values with spin–orbit coupling rest on a further run, with no atom moved and the spins started along c. All the others leave it out.", "Nearly all the compounds of Cm and Ra from which the hull is built are copies of like elements' compounds, so a missing competing phase is likelier than usual.", "The gap in r²SCAN is typically 20 to 30% too narrow, by our tests.", "With spin–orbit coupling a gap in r²SCAN is usually too narrow, so it needn't be nearer the real one than the gap without."], "caution": "Some of these results are doubtful; see the notes after them.", "structure": {"cell": {"a": 6.763, "c": 5.973}, "sites": [["Ra", "2a", 0, 0, 0], ["Pt", "2d", 0, 0.5, 0], ["Cm", "4h", 0.1745, 0.6745, 0.5], ["O", "2b", 0, 0, 0.5], ["O", "8k", 0.3614, 0.8614, 0.2558]], "relaxed_in": "r²SCAN", "starting_structure": "a guess, made by putting other elements into another crystal's structure, with its cell estimated from like compounds, by learned potentials and a fit to DFT's volumes"}, "values": {"magnetic_order": "antiferromagnetic", "kind_of_order_is_decided_in_this_method": true, "net_moment_μB_per_formula_unit": 0.0, "site_moments_μB": {"Cm": [6.34, -6.34]}, "with_spin_orbit": {"sizes_of_spin_moments_μB": {"Cm": 6.16}}, "without_it_on_the_same_k_points": {"sizes_of_spin_moments_μB": {"Cm": 6.34}}, "list_of_orders": [{"order": "the ground state's order (spins opposed in none of the Cm–Cm pairs at 3.34 Å, all at 3.54 Å, none at 5.00 Å and all at 5.97 Å)", "energy_meV_per_magnetic_atom": -17.7}, {"order": "spins opposed in none of the Cm–Cm pairs at 3.34 Å, all at 3.54 Å, none at 5.00 Å and none at 5.97 Å", "energy_meV_per_magnetic_atom": -17.3}, {"order": "spins opposed in all of the Cm–Cm pairs at 3.34 Å, half at 3.54 Å, all at 5.00 Å and none at 5.97 Å", "energy_meV_per_magnetic_atom": -12.2}, {"order": "spins opposed in all of the Cm–Cm pairs at 3.34 Å, half at 3.54 Å, all at 5.00 Å and all at 5.97 Å", "energy_meV_per_magnetic_atom": -11.9}, {"order": "parallel spins", "energy_meV_per_magnetic_atom": 0}]}, "ground_state": {"method": "r²SCAN", "program": "dft", "energy_above_hull_meV_per_atom": 0}, "notes_on_the_results": {"notes": ["By their coarse meshes of k-points, the list's energies can be several meV off.", "Spins are parallel out to 3.34 Å, and opposed in all of the Cm–Cm pairs at 3.53 Å and in none at 5.00 Å. The pairs that O bridges at over 140° are Cm–O–Cm at 5.00 Å (180°), all parallel.", "This is the lowest state found from 11 collinear starts. The list's distances and energies, per Cm, are from rougher runs with fewer k-points, on the structure relaxed from parallel spins. With the two compared states relaxed and with the full k-points, this state lies 17.7 meV per Cm below parallel spins. The list leaves out further states, from −11.1 up.", "The ground state's band edges weren't searched for again with spin–orbit coupling, so its gap with that may be too wide."]}}